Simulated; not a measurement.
{"title": "F dissolved in IrO₂, between its sites and at its vacancies", "series": ["F in conducting borides, oxides and phosphides, at vacancies", "F in conducting borides, oxides and phosphides, between the sites", "Light impurities in IrO₂, at Ir vacancies", "Light impurities in IrO₂, at O vacancies", "Light impurities in IrO₂, between the sites"], "method": "Plane-wave PAW DFT in VASP 6.6.1, in a neutral periodic cell of the ideal crystal, of fixed size, with no spin–orbit coupling. The supercells have no spin, though PBEsol tested the guest's main structures for a moment. The learned potentials PET-MAD-S 1.6 and PET-OMat-S 1.0 proposed structures and shaped the optimiser's steps, and give none of the values. r²SCAN relaxed them with quicker settings: a coarse 2×2×2 k-mesh, a smearing of 0.2 eV, a cutoff of 400 eV, and softer PAW datasets, some with fewer semicore shells. Those also gave the guest's force constants, by central differences with the host held still. Its final energies are single points at 500 eV, with the recommended or harder datasets, on a 5×5×5 mesh in the coarse mesh's density (Harris's energy), extrapolated from a smearing of 0.1 eV to none. For those each structure was given any symmetry that it had within 0.1 Å, and stretched to those datasets' lattice, which was relaxed at 800 eV. r²SCAN+rVV10, PBEsol and RPBE gave single points at those structures on the coarse mesh, stretched to each one's own lattice (for r²SCAN+rVV10 only to first order, by the pressure), and take r²SCAN's correction for the mesh and its force constants. Each relaxed its own gases and elements.", "search": "Each potential relaxed the guest from starts all over the crystal and within 2.8 Å of each vacancy, and shook the lowest forms. Forms with a neighbour of another element in the vacancy, and the guest at that neighbour's site, were also sought. r²SCAN screened the unlike low ones by single points, and relaxed the likeliest. A lower form can be missed, and the guest meets no other defect or guest. Twenty random cases were searched again, harder and from another seed but with the same potentials. They gave no lower interstitial, and one trap that was 0.04 eV lower. ", "definitions": "A solution energy is that of putting one guest atom in the crystal, in the lowest form found, and is positive where that costs energy. It's static unless it has the zero-point energies, of the guest and the gas alone. At a vacancy the guest may take the empty site or lie beside it, and the removed atom joins its own pure element (face-centred cubic Ir; O₂ gas), so those energies are lower in a crystal that is poor in that element, and the sites are not for one equilibrium. A binding energy is that gained when an interstitial guest meets a vacancy that is already there. A solubility is the guests per host atom in equilibrium with 1 bar of each named gas, for an ideal gas and guests that don't meet. Above about −2 it only says how far the guest's activity must fall for the solution to be dilute, and any compound that the guest forms with the host would cap it. Values at a temperature count the guest's own harmonic vibrations and its equivalent places, but not the host's vibrations, expansion, melting or changes of phase, which can be worth a decade or two. A relaxation volume is the defect's swelling of the crystal at a fixed shape: the rise in the cell's pressure times its volume, over the bulk modulus for an even scaling of the perfect crystal. A free crystal's can differ much where the crystal is anisotropic or its atoms shift under pressure, and a small one even in sign. The strain energy is roughly what the even swelling would release, and hasn't been taken off.", "known_errors": "We found no sound measurement for this sort of guest and host, so these values are unchecked. In tests, a still finer mesh moved solution and binding energies by up to 0.07 eV (6%) in eight cases, harder datasets at 600 eV by up to 0.04 eV (1%) in six, and a self-consistent density moved five solution energies by up to 0.03 eV (1%). Seventeen metals' vacancies were within 3% of a second program's. The fine mesh's own correction can be 0.6 eV (20 to 60%), so the other methods, which borrow it, aren't wholly independent. The cell's size wasn't tested. Relaxation volumes come from the coarse mesh, and were up to 12% off for five interstitials, and probably about 20% for copper's vacancy, though one doubtful test gave 50%.", "host": {"name": "IrO₂", "structure": "rutile", "space_group": "P4_2/mnm (136)", "r²SCAN lattice constants, Å": [4.505, 4.505, 3.177], "r²SCAN bulk modulus, under a uniform stretch with no relaxation, GPa": 307, "supercell": "144 sites, about 13 Å or more from their images", "formation energy, eV per atom": {"r²SCAN": -0.89, "r²SCAN+rVV10": -0.94, "PBEsol": -0.85, "RPBE": -0.58}, "r²SCAN mean Bader charges, e": {"Ir": 1.75, "O": -0.87}}, "forms": {"as an interstitial": {"solution energy, eV": {"from F₂ gas": {"static": {"r²SCAN": 1.88, "r²SCAN+rVV10": 1.69, "PBEsol": 1.84, "RPBE": 2.35}, "with zero-point energies": {"r²SCAN": 1.93, "r²SCAN+rVV10": 1.73, "PBEsol": 1.88, "RPBE": 2.4}}, "from HF, leaving H₂": {"static": {"r²SCAN": 4.71, "r²SCAN+rVV10": 4.51, "PBEsol": 4.64, "RPBE": 5.05}, "with zero-point energies": {"r²SCAN": 4.67, "r²SCAN+rVV10": 4.47, "PBEsol": 4.6, "RPBE": 5.02}}}, "agreement": "r²SCAN, r²SCAN+rVV10, PBEsol and RPBE put the static solution energy from F₂ gas from 1.69 to 2.35 eV, a spread of 35% of r²SCAN's value.", "log₁₀ of the solubility in this form": {"under F₂": {"100 °C": {"r²SCAN": -30.3, "r²SCAN+rVV10": -27.7, "PBEsol": -29.7, "RPBE": -36.7}, "400 °C": {"r²SCAN": -18.8, "r²SCAN+rVV10": -17.3, "PBEsol": -18.4, "RPBE": -22.3}, "800 °C": {"r²SCAN": -13.4, "r²SCAN+rVV10": -12.5, "PBEsol": -13.2, "RPBE": -15.6}}, "under HF and H₂": {"100 °C": {"r²SCAN": -67.7, "r²SCAN+rVV10": -65.1, "PBEsol": -66.8, "RPBE": -72.4}, "400 °C": {"r²SCAN": -39.7, "r²SCAN+rVV10": -38.2, "PBEsol": -39.2, "RPBE": -42.3}, "800 °C": {"r²SCAN": -26.6, "r²SCAN+rVV10": -25.6, "PBEsol": -26.3, "RPBE": -28.2}}}, "r²SCAN's lowest form": {"form": "The guest lies 1.53 Å from the nearest site, which is one of O.", "guest's nearest atoms' distances, Å": {"Ir": [1.95, 2.5], "O": [2.12, 2.16, 2.29, 2.29, 2.44, 2.44]}, "guest's Bader charge, e": -0.57, "guest's Bader volume, Å³": 8.3, "quanta of the guest's vibrations, meV": [38, 52, 71], "relaxation volume, Å³": 2.2, "strain energy of the fixed cell, eV": 0.0, "atoms around the guest (x y z from it, Å)": "Ir 0.03 1.95 0.00; O -1.86 1.01 0.00; O 1.66 -1.38 0.00; O 1.00 1.24 -1.64; O 1.00 1.24 1.64; O -0.90 -1.63 -1.58; O -0.90 -1.63 1.58; Ir 0.00 -2.50 0.00; Ir -2.31 -0.20 -1.57; Ir -2.31 -0.20 1.57; Ir 2.30 -0.28 -1.59; Ir 2.30 -0.28 1.59; O 3.15 0.58 0.00; O -3.16 -1.09 0.00; O -0.85 2.85 -1.58; O -0.85 2.85 1.58"}}, "at the Ir vacancy": {"lone vacancy's formation energy, eV": {"r²SCAN": 3.89, "r²SCAN+rVV10": 3.99, "PBEsol": 3.05, "RPBE": 2.29}, "solution energy, with the making of the vacancy, eV": {"from F₂ gas": {"static": {"r²SCAN": 4.4, "r²SCAN+rVV10": 4.39, "PBEsol": 3.74, "RPBE": 3.4}, "with zero-point energies": {"r²SCAN": 4.43, "r²SCAN+rVV10": 4.43, "PBEsol": 3.78, "RPBE": 3.44}}, "from HF, leaving H₂": {"static": {"r²SCAN": 7.22, "r²SCAN+rVV10": 7.21, "PBEsol": 6.54, "RPBE": 6.1}, "with zero-point energies": {"r²SCAN": 7.17, "r²SCAN+rVV10": 7.16, "PBEsol": 6.49, "RPBE": 6.06}}}, "binding energy, eV": {"static": {"r²SCAN": 1.38, "r²SCAN+rVV10": 1.29, "PBEsol": 1.15, "RPBE": 1.24}, "with zero-point energies": {"r²SCAN": 1.39, "r²SCAN+rVV10": 1.3, "PBEsol": 1.16, "RPBE": 1.25}}, "agreement": "r²SCAN, r²SCAN+rVV10, PBEsol and RPBE put the static binding energy from 1.15 to 1.38 eV, a spread of 17% of r²SCAN's value.", "log₁₀ of the vacancies per host atom that would trap half of the guests": {"100 °C": {"r²SCAN": -19.1, "r²SCAN+rVV10": -17.9, "PBEsol": -15.9, "RPBE": -17.2}, "400 °C": {"r²SCAN": -10.8, "r²SCAN+rVV10": -10.1, "PBEsol": -9.0, "RPBE": -9.7}, "800 °C": {"r²SCAN": -6.9, "r²SCAN+rVV10": -6.5, "PBEsol": -5.8, "RPBE": -6.3}}, "in r²SCAN": {"form": "The guest is on a site of O, 0.03 Å from its centre. Site with no atom of its own within 0.7 Å: Ir (1.9 Å from the guest). An atom of O (2.7 Å from the guest) lies off the sites, or shares one.", "guest's nearest atoms' distances, Å": {"Ir": [2.05, 2.05], "O": [2.46]}, "guest's Bader charge, e": -0.57, "guest's Bader volume, Å³": 11.0, "quanta of the guest's vibrations, meV": [26, 53, 57], "relaxation volume, Å³": 1.3, "strain energy of the fixed cell, eV": 0.0, "atoms around the guest (x y z from it, Å)": "Ir 0.90 0.90 1.61; Ir 0.90 0.90 -1.61; O 1.74 1.74 0.00; O -1.90 -1.90 0.00; O -0.51 2.27 1.59; O 2.27 -0.51 1.59; O -0.51 2.27 -1.59; O 2.27 -0.51 -1.59; O -2.21 -0.39 1.71; O -0.39 -2.21 1.71; O -2.21 -0.39 -1.71; O -0.39 -2.21 -1.71; O 0.04 0.04 3.19; O 0.04 0.04 -3.19; O -2.75 1.73 0.00; O 1.73 -2.75 0.00; Ir -1.37 3.13 0.00; Ir 3.13 -1.37 0.00"}}, "at the O vacancy": {"lone vacancy's formation energy, eV": {"r²SCAN": 3.6, "r²SCAN+rVV10": 3.71, "PBEsol": 3.5, "RPBE": 2.9}, "solution energy, with the making of the vacancy, eV": {"from F₂ gas": {"static": {"r²SCAN": 0.04, "r²SCAN+rVV10": 0.1, "PBEsol": 0.55, "RPBE": 0.21}, "with zero-point energies": {"r²SCAN": 0.08, "r²SCAN+rVV10": 0.14, "PBEsol": 0.59, "RPBE": 0.25}}, "from HF, leaving H₂": {"static": {"r²SCAN": 2.86, "r²SCAN+rVV10": 2.92, "PBEsol": 3.35, "RPBE": 2.91}, "with zero-point energies": {"r²SCAN": 2.82, "r²SCAN+rVV10": 2.88, "PBEsol": 3.31, "RPBE": 2.87}}}, "binding energy, eV": {"static": {"r²SCAN": 5.44, "r²SCAN+rVV10": 5.29, "PBEsol": 4.78, "RPBE": 5.04}, "with zero-point energies": {"r²SCAN": 5.45, "r²SCAN+rVV10": 5.3, "PBEsol": 4.79, "RPBE": 5.05}}, "agreement": "r²SCAN, r²SCAN+rVV10, PBEsol and RPBE put the static binding energy from 4.78 to 5.44 eV, a spread of 12% of r²SCAN's value.", "log₁₀ of the vacancies per host atom that would trap half of the guests": {"100 °C": {"r²SCAN": -73.6, "r²SCAN+rVV10": -71.6, "PBEsol": -64.7, "RPBE": -68.2}, "400 °C": {"r²SCAN": -40.8, "r²SCAN+rVV10": -39.7, "PBEsol": -35.9, "RPBE": -37.8}, "800 °C": {"r²SCAN": -25.6, "r²SCAN+rVV10": -24.9, "PBEsol": -22.5, "RPBE": -23.8}}, "in r²SCAN": {"form": "The guest is on a site of O, 0.03 Å from its centre.", "guest's nearest atoms' distances, Å": {"Ir": [2.06, 2.09, 2.09], "O": [2.48]}, "guest's Bader charge, e": -0.63, "guest's Bader volume, Å³": 9.6, "quanta of the guest's vibrations, meV": [23, 56, 67], "relaxation volume, Å³": 2.6, "strain energy of the fixed cell, eV": 0.0, "atoms around the guest (x y z from it, Å)": "Ir -1.45 -1.45 0.00; Ir 0.92 0.92 1.63; Ir 0.92 0.92 -1.63; O 1.75 1.75 0.00; O -2.25 -0.53 1.59; O -0.53 -2.25 1.59; O -2.25 -0.53 -1.59; O -0.53 -2.25 -1.59; O -0.50 2.28 1.60; O 2.28 -0.50 1.60; O -0.50 2.28 -1.60; O 2.28 -0.50 -1.60; O 0.03 0.03 3.19; O 0.03 0.03 -3.19; O -2.75 1.74 0.00; O 1.74 -2.75 0.00; Ir -1.37 3.13 0.00; Ir 3.13 -1.37 0.00"}}}, "run_times": ["a perfect crystal, relaxed in r²SCAN in VASP, 3 runs (1 to 6 atoms): 86 to 685 s each on 32 vCPUs (AMD EPYC, Intel Xeon).", "a perfect crystal, relaxed in PBEsol in VASP, 2 runs (1 to 6 atoms): 42 to 514 s each on 32 vCPUs (AMD EPYC).", "a perfect crystal, relaxed in RPBE in VASP, 2 runs (1 to 6 atoms): 52 to 470 s each on 32 vCPUs (AMD EPYC).", "a perfect crystal, relaxed in r²SCAN+rVV10 in VASP, 2 runs (1 to 6 atoms): 92 to 683 s each on 32 vCPUs (AMD EPYC).", "a reference gas, relaxed in r²SCAN in VASP, with its vibrations, 4 runs (2 atoms): 197 to 478 s each on 16 vCPUs (AMD EPYC, Intel Xeon).", "a reference gas, relaxed in PBEsol in VASP, with its vibrations, 4 runs (2 atoms): 142 to 297 s each on 16 vCPUs (AMD EPYC, Intel Xeon).", "a reference gas, relaxed in RPBE in VASP, with its vibrations, 4 runs (2 atoms): 90 to 297 s each on 16 vCPUs (AMD EPYC).", "a reference gas, relaxed in r²SCAN+rVV10 in VASP, with its vibrations, 4 runs (2 atoms): 550 to 1,077 s each on 16 vCPUs (AMD EPYC).", "single points in r²SCAN and r²SCAN+rVV10 in VASP, with Bader charges by critic2, and r²SCAN's levels on the fine mesh, 8 runs (143 to 145 atoms): 7,277 to 12,508 s each on 32 vCPUs (AMD EPYC, Intel Xeon).", "a PBEsol single point in VASP, on the coarse mesh, 8 runs (143 to 145 atoms): 1,209 to 1,614 s each on 16 vCPUs (AMD EPYC).", "a RPBE single point in VASP, on the coarse mesh, 8 runs (143 to 145 atoms): 1,234 to 2,182 s each on 16 vCPUs (AMD EPYC).", "a search for forms and paths with the learned potential PET-MAD-S 1.6, which only proposes structures (145 atoms): 1,565 s on 8 vCPUs (AMD EPYC).", "a search for forms and paths with the learned potential PET-OMat-S 1.0, which only proposes structures (145 atoms): 1,306 s on 8 vCPUs (AMD EPYC).", "the choice of the next runs, with any further paths from the learned potential PET-MAD-S 1.6, 5 runs: 2 s each on 4 vCPUs (AMD EPYC, Intel Xeon).", "a r²SCAN single point in VASP, to screen a proposed structure, 30 runs (144 to 145 atoms): 830 to 3,551 s each on 16 vCPUs (AMD EPYC, Intel Xeon).", "a r²SCAN relaxation in VASP, with the guest's force constants, 6 runs (144 to 145 atoms): 3,569 to 5,712 s each on 32 vCPUs (AMD EPYC, Intel Xeon).", "a r²SCAN search for a saddle in VASP, with the guest's force constants and a descent to its ends, 3 runs (145 atoms): 3,095 to 14,667 s each on 32 vCPUs (Intel Xeon).", "PBEsol single points in VASP, with and without spin, 4 runs (144 to 145 atoms): 2,222 to 3,395 s each on 16 vCPUs (AMD EPYC, Intel Xeon).", "a search for single sites' forms with the learned potential PET-MAD-S 1.6, which only proposes structures, 2 runs (143 atoms): 1,388 to 1,789 s each on 4 vCPUs (AMD EPYC).", "a search for single sites' forms with the learned potential PET-OMat-S 1.0, which only proposes structures, 2 runs (143 atoms): 1,031 to 1,312 s each on 4 vCPUs (AMD EPYC).", "a r²SCAN relaxation in VASP, 2 runs (143 atoms): 1,878 to 2,682 s each on 32 vCPUs (AMD EPYC).", "a search for the guest's forms at a vacancy with the learned potential PET-MAD-S 1.6, which only proposes structures, 4 runs (144 atoms): 296 to 421 s each on 8 vCPUs (AMD EPYC, Intel Xeon).", "a search for the guest's forms at a vacancy with the learned potential PET-OMat-S 1.0, which only proposes structures, 2 runs (144 atoms): 176 to 535 s each on 8 vCPUs (AMD EPYC)."]}